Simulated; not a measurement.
{"material": "Pbam Ru₅Si₃(110) on Fm-3m PbTe(110)", "family": "metals on semiconductors and insulators", "design": {"substrate": "PbTe", "film": "Ru5Si3", "fit": 1}, "method": "One abrupt interface between two stoichiometric slabs in vacuum, at 0 K, with the film strained to the substrate. Indices are on the axes of each space group's standard setting. Each crystal was relaxed beforehand in r²SCAN+rVV10 in VASP. The learned potential PET-MAD ranked its faces and endings, and with D3 chose the arrangement, and but for magnetic metals and some other magnets set the film's thinning and inner displacements and each slab's far face, which DFT holds as they are. r²SCAN+rVV10 in our DFT code (PAW, 480 eV, dipole correction) relaxed up to 6 Å on each side of the interface, and the same atoms of each slab alone, for up to three pairs of endings. The values are those of the pair with the highest work of separation less the cost of its two cuts, which is the potential's less what the bare slabs gain in DFT. Band edges are those of the unstrained bulk crystals in HSE06, plus any spin–orbit shift, lined up by the atoms' potentials in each slab's middle, and followed to the interface along any field there. The spin–orbit shifts of PbTe are HSE06's own, on that build. They're how far the whole zone's edges move, against the mean potential, when the coupling is turned on.", "check_against_measurements": {"summary": "The barriers were compared with published measurements on 249 pairs, whatever face was measured and with a pair's two barriers related by its measured gap, and were 0.45 eV off for electrons and 0.53 for holes (root mean square), with the largest misses on wide gaps. Their differences between two substrates under one metal beat predicting none, though for electrons only narrowly without the gaps of over 5 eV, but those between two metals on one substrate didn't: they were 0.44 eV off against 0.38, though 70% of those measured at 0.2 eV or more had the right sign. The works were compared with those of 62 pairs, mostly from liquid drops on ceramics or glass and then raised by 28% (the median by which the solid metals' calculated surface energies exceed their liquids' measured surface tensions), and were 0.76 J/m² too high on average, most of all on nitrides, SiC and diamond, and their differences were worse than predicting none (1.04 against 0.54 J/m²). The dipole is unchecked. Where two metals' barriers were calculated to differ by 0.65 eV or more, the measured difference was typically a third of that, so a ranking of metals is the calculation's, and may not hold in real contacts. The 25 electron barriers that were calculated at 0.6 eV or less, with 1.5 eV or more for holes, were 0.5 eV too low on average. About a fifth of the library was added after this comparison: most of its magnets, ordered alloys and semimetals, every crystal of over 24 atoms, and those with Pr, Nd or a noble gas. Eleven electron barriers with those metals, seven of them Cr's, were then 0.77 eV off, or 0.43 without Cr on BN, which was 2.2 eV too low. Three more were stopped unfinished.", "properties": {"electron barrier": {"bar": "missed, with an error in a change of substrate of 0.63 eV, against a bar of 0.40 and 1.31 for predicting no change", "least_change_taken_as_resolved": "0.65 eV"}, "hole barrier": {"bar": "missed, with an error in a change of substrate of 0.80 eV, against a bar of 0.40 and 1.71 for predicting no change", "least_change_taken_as_resolved": "0.8 eV"}}, "failed": {"a barrier's change between two metals on one substrate": "an error of 0.44 eV, against a bar of 0.40 and 0.38 for predicting no change", "work of separation": "an error in a change of 1.04 J/m², against a bar of 0.45 and 0.54 for predicting no change"}}, "known_limit": "Against measurements of liquid metals on crystals with a gap, this method's works of separation did worse than predicting no change. They are those of ideal, clean faces, and can be many times the measured ones, above all on diamond, SiC and nitrides. Our DFT code often warns that a k-mesh, which is shifted off Γ, lacks the crystal's symmetry. For 107 bulk crystals with that warning, the HSE06 gaps were within 0.1 eV of VASP's. Its effect on the slabs is untested.", "warnings": ["Nothing tests how far the two crystals would react in time, or whether this interface could be grown. Other faces, endings or oxygen contents can give very different values."], "caution": "Some of these results are doubtful; see the notes after them.", "substrate": {"formula": "PbTe", "space_group": "Fm-3m", "lattice_lengths_A": [6.508, 6.508, 6.508], "face": "(110)", "cells_in_the_ending": 1, "outer_planes_before_relaxing": "PbTe, PbTe at 2.3 Å", "on_the_relaxed_bare_face": "each element's outermost atom lies at a depth of 0.0 Å for Te and 0.2 Å for Pb", "hse06_gap_eV": 0.2, "r2scan_rvv10_gap_without_spin_orbit_coupling_eV": 1.03, "spin_orbit_coupling_included": true, "bare_ionisation_energy_eV": 4.74, "bare_electron_affinity_eV": 4.54}, "film": {"formula": "Ru5Si3", "space_group": "Pbam", "lattice_lengths_A": [5.232, 9.775, 4.016], "face": "(110)", "cells_in_the_ending": 1, "outer_planes_before_relaxing": "Ru, Ru₂Si₂ at 0.5 Å, Ru at 1.1 Å, RuSi at 1.7 Å", "on_the_relaxed_bare_face": "each element's outermost atom lies at a depth of 0.0 Å for Ru and 0.4 Å for Si", "note": "The lattice lengths are the unstrained crystal's, and the bare levels the strained film's.", "bare_work_function_eV": 4.69}, "fit": "2 cells of Ru₅Si₃(110) on 3 of PbTe(110), with [001] along [1-1-2], in 89.8 Å² and 156 atoms; the film is strained by +1.7% and −0.8% in the plane and −0.1% along its normal", "values": {"electron_barrier_eV": null, "hole_barrier_eV": null, "work_of_separation_J_per_m2": 2.01, "shortest_distance_across_A": 2.59, "interface_dipole_eV": null}, "standard_errors": {"work_of_separation_J_per_m2": 0.05, "electron_barrier_eV": null, "hole_barrier_eV": null, "interface_dipole_eV": null}, "definitions": {"electron_barrier_eV": "The substrate's conduction edge less the Fermi level.", "hole_barrier_eV": "The Fermi level less the substrate's valence edge.", "work_of_separation_J_per_m2": "The energy to part the interface into two relaxed slabs, with the film still strained.", "shortest_distance_across_A": "The shortest distance between an atom of the substrate and one of the film.", "interface_dipole_eV": "How far joining raises the film's levels against the substrate's, from where a common vacuum level puts them.", "standard_errors": "Rough allowances for tied endings, a field in a slab, charge in r²SCAN's bands or a semimetal's gap on the k-mesh. They aren't statistical, and leave out the method's own error."}, "search": ["the learned potential PET-MAD, with D3's dispersion, relaxed 48 placings of 3 pairs of endings, and has a work of separation of 2.02 J/m² for this one", "PbTe ends, before relaxing and in one cell of its face, in PbTe, PbTe at 2.3 Å", "Ru₅Si₃ ends, before relaxing and in one cell of its face, in Ru, Ru₂Si₂ at 0.5 Å, Ru at 1.1 Å, RuSi at 1.7 Å"], "other_endings": null, "bonding": "shortest distance across 2.59 Å (Ru–Te, the film's atom first); contacts within 1.17 times their covalent radii and 0.7 Å of both atoms' shortest: Ru–Te 10.0 per nm² at 2.59–2.89 Å, Ru–Pb 10.0 per nm² at 2.67–3.02 Å", "structure": {"cell_A": [[4.602, 6.508, 0.0], [-9.203, 6.508, 0.0], [0.0, 0.0, 50.4]], "symbols": "Pb Te Pb Te Pb Te Pb Te Pb Te Pb Te Pb Te Pb Te Pb Te Pb Te Pb Te Pb Te Pb Te Pb Te Pb Te Pb Te Pb Te Pb Te Pb Te Pb Te Pb Te Pb Te Pb Te Pb Te Pb Te Pb Te Pb Te Pb Te Pb Te Pb Te Ru Si Ru Ru Si Si Ru Ru Si Ru Ru Si Ru Ru Si Ru Ru Si Ru Ru Si Si Ru Ru Si Ru Ru Si Ru Ru Si Ru Ru Si Ru Ru Si Si Ru Ru Si Ru Ru Si Ru Ru Si Ru Ru Si Ru Ru Si Si Ru Ru Si Ru Ru Si Ru Ru Si Ru Ru Si Ru Ru Si Si Ru Ru Si Ru Ru Si Ru Ru Si Ru Ru Si Ru Ru Si Si Ru Ru Si Ru Ru Si Ru Ru Si Ru", "substrate_atoms": 60, "positions_from_the_learned_potential_A": [[-2.3, 9.92, 7.48], [-6.9, 6.44, 7.31], [-4.6, 6.51, 9.42], [-4.6, 9.74, 9.54], [-2.3, 9.76, 11.95], [-6.9, 6.51, 11.95], [-4.6, 13.02, 14.25], [-4.6, 9.76, 14.25], [-2.3, 9.76, 16.55], [-2.3, 6.51, 16.55], [-4.6, 6.51, 18.85], [-4.6, 9.76, 18.85], [-2.3, 9.76, 21.15], [-6.9, 6.51, 21.15], [-4.6, 6.51, 23.45], [-4.6, 9.76, 23.45], [-2.29, 9.6, 25.73], [-2.29, 6.52, 25.67], [-3.28, 6.41, 28.85], [-4.75, 10.2, 28.18], [2.3, 3.42, 7.48], [2.3, 6.44, 7.31], [-4.6, 13.01, 9.42], [-0.0, 3.23, 9.54], [-6.9, 9.76, 11.95], [2.3, 6.51, 11.95], [0.0, 6.51, 14.25], [0.0, 3.25, 14.25], [-6.9, 9.76, 16.55], [-6.9, 6.51, 16.55], [0.0, 0.0, 18.85], [-0.0, 3.25, 18.85], [-6.9, 9.76, 21.15], [2.3, 6.51, 21.15], [0.0, 0.0, 23.45], [0.0, 3.25, 23.45], [-6.82, 9.77, 25.67], [-6.86, 6.6, 25.5], [-7.71, 6.33, 28.32], [-1.61, 3.24, 28.69], [-2.3, 3.42, 7.48], [-2.3, 6.44, 7.31], [-0.0, 6.51, 9.42], [-0.0, 9.74, 9.54], [-2.3, 3.25, 11.95], [-2.3, 6.51, 11.95], [-4.6, 6.51, 14.25], [-0.0, 9.76, 14.25], [-2.3, 3.25, 16.55], [2.3, 6.51, 16.55], [-0.0, 6.51, 18.85], [-4.6, 3.25, 18.85], [-2.3, 3.25, 21.15], [-2.3, 6.51, 21.15], [-0.0, 6.51, 23.45], [-0.0, 9.76, 23.45], [-2.3, 3.06, 25.6], [2.3, 6.51, 25.72], [0.24, 5.79, 28.58], [-0.84, 9.56, 28.98], [-4.41, 12.11, 43.09], [2.81, 7.01, 42.83], [-4.12, 9.47, 42.33], [-1.45, 10.01, 42.15], [-6.05, 10.83, 41.9], [-1.43, 7.56, 42.1], [0.83, 8.4, 41.81], [1.17, 5.73, 41.72], [-3.22, 11.27, 40.99], [3.81, 6.3, 40.64], [-2.77, 8.5, 40.31], [1.89, 7.65, 39.75], [-0.47, 6.87, 39.81], [-5.05, 10.12, 39.76], [-0.57, 9.38, 39.75], [1.84, 5.25, 39.22], [-2.44, 10.71, 38.75], [-4.57, 12.24, 38.45], [-2.13, 8.03, 37.81], [0.58, 8.57, 37.74], [-4.05, 9.41, 37.48], [0.56, 6.15, 37.48], [2.84, 6.99, 37.23], [-5.96, 10.79, 37.16], [-1.16, 9.79, 36.41], [-3.34, 11.35, 36.21], [-0.73, 7.07, 35.72], [3.97, 6.19, 35.24], [1.56, 5.41, 35.17], [-3.03, 8.68, 35.2], [1.5, 7.94, 35.22], [-5.32, 10.31, 34.68], [-0.39, 9.27, 34.19], [-2.52, 10.77, 33.98], [-0.08, 6.62, 33.18], [2.59, 7.17, 33.19], [-2.01, 7.97, 32.95], [2.53, 4.75, 32.94], [-4.38, 12.07, 32.8], [-3.95, 9.35, 32.6], [0.97, 8.28, 31.67], [-1.27, 9.89, 31.67], [1.31, 5.7, 31.08], [-3.14, 11.23, 30.98], [-5.57, 10.47, 30.75], [-1.09, 7.31, 30.67], [3.58, 6.44, 30.91], [-3.31, 8.94, 30.05], [-6.71, 8.86, 43.09], [0.51, 3.75, 42.83], [-6.42, 6.21, 42.33], [-3.75, 6.76, 42.15], [-8.35, 7.58, 41.9], [-3.73, 4.31, 42.1], [-1.47, 5.15, 41.81], [-1.13, 2.47, 41.72], [-5.52, 8.02, 40.99], [1.51, 3.05, 40.64], [-5.07, 5.25, 40.31], [-0.41, 4.39, 39.75], [-2.77, 3.62, 39.81], [-7.35, 6.87, 39.76], [-2.87, 6.13, 39.75], [-0.46, 1.99, 39.22], [-4.74, 7.45, 38.75], [-6.87, 8.98, 38.45], [-4.43, 4.77, 37.81], [-1.72, 5.31, 37.74], [-6.35, 6.15, 37.48], [-1.74, 2.9, 37.48], [0.54, 3.73, 37.23], [-8.26, 7.54, 37.16], [-3.46, 6.54, 36.41], [-5.64, 8.1, 36.21], [-3.03, 3.82, 35.72], [1.68, 2.92, 35.25], [-0.71, 2.21, 35.17], [-5.32, 5.44, 35.2], [-0.81, 4.69, 35.17], [-7.62, 7.06, 34.68], [-2.68, 6.01, 34.18], [-4.82, 7.52, 33.97], [-2.4, 3.35, 33.17], [0.25, 3.92, 33.06], [-4.31, 4.73, 32.94], [0.25, 1.5, 32.94], [-6.64, 8.83, 32.78], [-6.26, 6.09, 32.6], [-1.42, 5.14, 31.72], [-3.64, 6.69, 31.69], [-1.1, 2.34, 31.08], [-5.48, 7.94, 30.84], [-7.9, 7.3, 30.79], [-3.33, 4.02, 30.65], [1.24, 3.25, 30.87], [-5.63, 5.57, 30.07]], "relaxed_positions_A": [[-2.3, 9.92, 7.48], [-6.9, 6.44, 7.31], [-4.6, 6.51, 9.42], [-4.6, 9.74, 9.54], [-2.3, 9.76, 11.95], [-6.9, 6.51, 11.95], [-4.6, 13.02, 14.25], [-4.6, 9.76, 14.25], [-2.3, 9.76, 16.55], [-2.3, 6.51, 16.55], [-4.6, 6.51, 18.85], [-4.6, 9.76, 18.85], [-2.3, 9.76, 21.15], [-6.9, 6.51, 21.15], [-4.6, 6.51, 23.45], [-4.6, 9.76, 23.45], [-2.32, 9.59, 25.72], [-2.31, 6.51, 25.68], [-3.26, 6.43, 28.82], [-4.7, 10.18, 28.12], [2.3, 3.42, 7.48], [2.3, 6.44, 7.31], [-4.6, 13.01, 9.42], [-0.0, 3.23, 9.54], [-6.9, 9.76, 11.95], [2.3, 6.51, 11.95], [0.0, 6.51, 14.25], [0.0, 3.25, 14.25], [-6.9, 9.76, 16.55], [-6.9, 6.51, 16.55], [0.0, 0.0, 18.85], [0.0, 3.25, 18.85], [-6.9, 9.76, 21.15], [2.3, 6.51, 21.15], [0.0, 0.0, 23.45], [0.0, 3.25, 23.45], [-6.81, 9.78, 25.64], [-6.84, 6.55, 25.51], [-7.71, 6.3, 28.3], [-1.65, 3.25, 28.67], [-2.3, 3.42, 7.48], [-2.3, 6.44, 7.31], [-0.0, 6.51, 9.42], [-0.0, 9.74, 9.54], [-2.3, 3.25, 11.95], [-2.3, 6.51, 11.95], [-4.6, 6.51, 14.25], [0.0, 9.76, 14.25], [-2.3, 3.25, 16.55], [2.3, 6.51, 16.55], [0.0, 6.51, 18.85], [-4.6, 3.25, 18.85], [-2.3, 3.25, 21.15], [-2.3, 6.51, 21.15], [0.0, 6.51, 23.45], [0.0, 9.76, 23.45], [-2.3, 3.08, 25.55], [2.3, 6.48, 25.72], [0.19, 5.82, 28.6], [-0.88, 9.57, 28.98], [-4.41, 12.12, 43.1], [2.82, 7.02, 42.83], [-4.12, 9.48, 42.34], [-1.45, 10.02, 42.16], [-6.05, 10.84, 41.91], [-1.43, 7.57, 42.11], [0.83, 8.41, 41.82], [1.17, 5.74, 41.72], [-3.22, 11.28, 41.0], [3.81, 6.31, 40.65], [-2.77, 8.51, 40.32], [1.9, 7.66, 39.76], [-0.47, 6.88, 39.82], [-5.04, 10.13, 39.77], [-0.56, 9.39, 39.76], [1.85, 5.26, 39.22], [-2.44, 10.72, 38.76], [-4.57, 12.25, 38.46], [-2.13, 8.04, 37.81], [0.58, 8.58, 37.74], [-4.05, 9.42, 37.49], [0.56, 6.16, 37.49], [2.84, 6.99, 37.24], [-5.96, 10.8, 37.17], [-1.16, 9.8, 36.42], [-3.34, 11.36, 36.22], [-0.72, 7.08, 35.72], [3.97, 6.2, 35.25], [1.56, 5.41, 35.17], [-3.04, 8.69, 35.19], [1.5, 7.94, 35.18], [-5.29, 10.31, 34.69], [-0.41, 9.3, 34.21], [-2.52, 10.77, 33.98], [-0.04, 6.66, 33.17], [2.63, 7.15, 33.17], [-2.01, 7.98, 32.97], [2.54, 4.73, 32.93], [-4.36, 12.08, 32.79], [-3.95, 9.36, 32.57], [1.01, 8.27, 31.66], [-1.28, 9.91, 31.69], [1.33, 5.72, 31.04], [-3.14, 11.22, 30.99], [-5.59, 10.46, 30.68], [-1.09, 7.33, 30.68], [3.6, 6.43, 30.85], [-3.3, 8.95, 30.01], [-6.71, 8.87, 43.1], [0.51, 3.76, 42.83], [-6.42, 6.22, 42.34], [-3.75, 6.77, 42.16], [-8.35, 7.59, 41.91], [-3.73, 4.31, 42.11], [-1.47, 5.16, 41.82], [-1.13, 2.48, 41.72], [-5.52, 8.03, 41.0], [1.51, 3.05, 40.65], [-5.07, 5.26, 40.32], [-0.41, 4.4, 39.76], [-2.77, 3.63, 39.82], [-7.34, 6.87, 39.77], [-2.87, 6.14, 39.76], [-0.45, 2.0, 39.22], [-4.74, 7.46, 38.76], [-6.87, 8.99, 38.46], [-4.43, 4.78, 37.81], [-1.72, 5.32, 37.74], [-6.35, 6.16, 37.49], [-1.74, 2.91, 37.49], [0.54, 3.74, 37.24], [-8.26, 7.55, 37.17], [-3.46, 6.55, 36.42], [-5.64, 8.1, 36.22], [-3.03, 3.83, 35.72], [1.69, 2.92, 35.26], [-0.71, 2.22, 35.17], [-5.32, 5.46, 35.19], [-0.8, 4.69, 35.18], [-7.6, 7.05, 34.68], [-2.68, 6.01, 34.16], [-4.83, 7.54, 33.95], [-2.4, 3.31, 33.16], [0.24, 3.94, 33.03], [-4.3, 4.73, 32.94], [0.27, 1.52, 32.93], [-6.66, 8.84, 32.77], [-6.26, 6.09, 32.58], [-1.49, 5.19, 31.8], [-3.64, 6.69, 31.67], [-1.08, 2.31, 31.01], [-5.49, 7.95, 30.87], [-7.89, 7.32, 30.76], [-3.32, 4.02, 30.64], [1.22, 3.28, 30.84], [-5.61, 5.54, 30.04]], "largest_force_eV_per_A": 0.066}, "notes_on_the_results": {"warnings": ["Spin–orbit coupling may close or invert PbTe's gap, so its edges may be out by a few tenths of an eV.", "The joined cell has rearranged, moving an atom of Te in PbTe by 1.8 Å, and another search could end elsewhere.", "The comparison with measurements had no search of the whole zone, and took every spin–orbit shift from r²SCAN, so it doesn't test how the edges of PbTe are found here.", "Another pair of endings ties with the first, in this ranking or in the potential's alone, so its values could have come first."], "why_null": "Values of electron_barrier_eV, hole_barrier_eV, interface_dipole_eV and other_endings that aren't known to be sound are left out."}, "run_times": ["structure search with the learned potential PET-MAD and D3 (156 atoms): 369 s on 16 vCPUs (Intel Xeon).", "r²SCAN+rVV10 potentials and edges of a bulk crystal in our DFT code (2 atoms): 8 s on 16 vCPUs (Intel Xeon).", "HSE06 band edges of a bulk crystal in our DFT code (2 atoms): 7 s on 16 vCPUs (AMD EPYC).", "r²SCAN+rVV10 relaxation of a slab in our DFT code, 7 runs (60 to 156 atoms): 46 to 975 s each on 16 vCPUs (AMD EPYC, Intel Xeon).", "r²SCAN+rVV10 single point of a slab in our DFT code, 3 runs (156 atoms): 356 to 454 s each on 60 vCPUs (Intel Xeon).", "r²SCAN+rVV10 single point of a slab in our DFT code, 4 runs (60 to 96 atoms): 166 to 284 s each on 16 vCPUs (Intel Xeon).", "HSE06 band edges of PbTe, at listed points and over the zone, in our DFT code (2 atoms): 8 s on 16 vCPUs (AMD EPYC).", "HSE06 band edges of PbTe over the zone, without and with spin–orbit coupling, each started from r²SCAN, in our DFT code (2 atoms): 23 s on 16 vCPUs (Intel Xeon)."]}